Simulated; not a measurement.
{"title": "Ordered monolayers of R–PO(OH)₂ (R = phenyl) on bare Ir(111)", "method": "Plane-wave PAW DFT in VASP 6.6.1, at 0 K with no vibrations. rev-vdW-DF2 relaxed the structures, and r²SCAN+rVV10, optB88-vdW and BEEF-vdW are single points on those. The three vdW-DFs use VASP's recommended PAW datasets at 500 eV, and r²SCAN+rVV10 harder ones at 600 eV. The single points have real-space projectors, a dipole correction and on a metal a finer mesh of k-points than the relaxations. Smearing is Gaussian, of 0.15 eV on a metal and otherwise 0.03, and energies are extrapolated to none. At each density, rigid molecules with extended chains were packed from random starts, the learned potential PET-MAD-S with D3 relaxed and varied the best of those, and DFT relaxed the lowest few. The free molecule is the lowest of up to four conformers, with its chain extended. A second search on the potential began from the lowest arrangements of the heads and their protons that it had found with ethyl tails. Further searches started with a ring lying flat on the face, and at each density also with an upright molecule beside it. That one was free to leave the face.", "known_errors": "This kind of calculation missed our marks against measured monolayers, each of which was compared at its measured density, or else at the one with the lowest energy per molecule. For 33 layers the change of work function was off by 0.5 to 0.6 eV (69 to 87%, by the functional), mostly too negative, which is about as poor as guessing one value. Only 8 of those were measured from a clean face, and there rev-vdW-DF2 was off by 0.4 eV (56%). The tilts of 22 were off by 23° (109%), mostly too large. The thicknesses of 13 were off by 18%, and the densities of 18 by 19%, both mostly too small. The energies are unchecked. A second, harder search of 55 random layers found a packing over 0.1 eV lower for 3 of them, by up to 0.3 eV (16%). It moved their changes of work function, which depend strongly on the packing, by about 0.14 eV (12%) on average, and by up to 1.6 eV. Finer k-points moved 16 layers' energies by at most 0.02 eV (0.3% on average). The layer is a perfect crystal with at most three molecules in its cell, on a flat face. So small a cell can space the heads unevenly, which overstates a layer's crowding. A real layer has disordered chains, domains and pinholes, and may rebuild the face, as thiolates do on Cu, Ag and Au by binding adatoms. The search started from the stated form of the head, with acidic protons free to move, so another form may be lower. No barrier to forming the layer, or to its falling apart, was calculated. The energies leave out the entropy that a gas loses on binding, and any solvent, so they don't by themselves say which density forms. ", "face": {"name": "bare Ir(111)", "made": "The slab was cut from the bulk crystal, with 4 atomic layers. The lowest 2 are held at the bulk's places. It keeps the lattice constants of r²SCAN+rVV10, and was relaxed again in each layer's own cell."}, "molecule": {"formula": "C₆H₇O₃P", "smiles": "OP(=O)(O)c1ccccc1", "R": "phenyl"}, "equation": "R–PO(OH)₂ → RPO₃H* + ½ H₂", "notation": "* marks what is on the face, and a negative energy is downhill from the clean face and the gas. A tilt is from the face's normal, and the thickness runs from the clean face's highest atom to each molecule's highest, both other than H, and is averaged over the cell's molecules. The change of work function is that of the vacuum level over the face, against that under the slab.", "layers": [{"molecules_per_nm²": 5.24, "area_per_molecule_Å²": 19.1, "molecules_in_the_cell": 2, "k_points": "5×9", "energy_of_the_equation_per_molecule_eV": {"rev-vdW-DF2": -1.55, "r²SCAN+rVV10": -1.9, "optB88-vdW": -1.75}, "energy_per_area_in_rev-vdW-DF2_eV_per_nm²": -8.1, "change_of_work_function_eV": {"rev-vdW-DF2": -3.18, "r²SCAN+rVV10": -3.19, "optB88-vdW": -3.13, "BEEF-vdW": -3.0}, "work_function_of_the_clean_slab_eV": {"rev-vdW-DF2": 5.78, "r²SCAN+rVV10": 5.63, "optB88-vdW": 5.77, "BEEF-vdW": 5.71}, "tilt_of_each_tail_degrees": [8, 7], "thickness_Å": 7.3, "each_molecule's_bonds_to_the_face_Å": ["O–Ir 2.19, O–Ir 2.21", "O–Ir 2.16, O–Ir 2.20, O–Ir 2.44"], "packings_relaxed_with_the_potential": 240, "DFT's_other_packings_above_it_eV_per_molecule": [0.0, 0.01, 0.08]}, {"molecules_per_nm²": 4.49, "area_per_molecule_Å²": 22.3, "molecules_in_the_cell": 2, "k_points": "5×9", "energy_of_the_equation_per_molecule_eV": {"rev-vdW-DF2": -1.59, "r²SCAN+rVV10": -1.87, "optB88-vdW": -1.81}, "energy_per_area_in_rev-vdW-DF2_eV_per_nm²": -7.1, "change_of_work_function_eV": {"rev-vdW-DF2": -2.55, "r²SCAN+rVV10": -2.54, "optB88-vdW": -2.5, "BEEF-vdW": -2.37}, "work_function_of_the_clean_slab_eV": {"rev-vdW-DF2": 5.79, "r²SCAN+rVV10": 5.64, "optB88-vdW": 5.77, "BEEF-vdW": 5.72}, "tilt_of_each_tail_degrees": [14, 23], "thickness_Å": 7.2, "each_molecule's_bonds_to_the_face_Å": ["O–Ir 2.14, O–Ir 2.22", "O–Ir 2.14, O–Ir 2.16"], "packings_relaxed_with_the_potential": 236, "DFT's_other_packings_above_it_eV_per_molecule": [0.03, 0.06]}, {"molecules_per_nm²": 3.93, "area_per_molecule_Å²": 25.5, "molecules_in_the_cell": 2, "k_points": "6×6", "energy_of_the_equation_per_molecule_eV": {"rev-vdW-DF2": -1.67, "r²SCAN+rVV10": -1.9, "optB88-vdW": -1.89}, "energy_per_area_in_rev-vdW-DF2_eV_per_nm²": -6.5, "change_of_work_function_eV": {"rev-vdW-DF2": -2.17, "r²SCAN+rVV10": -2.15, "optB88-vdW": -2.12, "BEEF-vdW": -1.99}, "work_function_of_the_clean_slab_eV": {"rev-vdW-DF2": 5.8, "r²SCAN+rVV10": 5.65, "optB88-vdW": 5.78, "BEEF-vdW": 5.73}, "tilt_of_each_tail_degrees": [32, 30], "thickness_Å": 6.9, "each_molecule's_bonds_to_the_face_Å": ["O–Ir 2.12, O–Ir 2.20", "O–Ir 2.13, O–Ir 2.19"], "packings_relaxed_with_the_potential": 236, "DFT's_other_packings_above_it_eV_per_molecule": [0.0, 0.03]}], "between_the_densities": {"molecules_per_nm²_with_the_lowest_energy_per_molecule": {"rev-vdW-DF2": 3.93, "r²SCAN+rVV10": 3.93, "optB88-vdW": 3.93, "BEEF-vdW": 3.93}, "one_density_is_within_0.05_eV_of_the_lowest_in_every_method": true, "energy_of_each_added_molecule_eV": {"from 3.93 to 4.49 per nm²": {"rev-vdW-DF2": -1.1, "r²SCAN+rVV10": -1.7, "optB88-vdW": -1.3, "BEEF-vdW": 0.6}, "from 4.49 to 5.24 per nm²": {"rev-vdW-DF2": -1.3, "r²SCAN+rVV10": -2.1, "optB88-vdW": -1.4, "BEEF-vdW": 0.9}}, "note": "An added molecule's energy is a small difference between two layers, which magnifies their errors several times."}, "structure_of_one_layer": {"molecules_per_nm²": 4.49, "cell_Å": [[-9.488, -2.348, 0.0], [0.0, -4.695, 0.0], [0.0, 0.0, 36.0]], "atoms_Å": ["Ir -2.71 -3.13 1.00 held", "Ir -1.36 -3.91 3.21 held", "Ir -0.00 -4.70 5.41", "Ir -8.15 -3.14 7.57", "Ir 0.00 -3.13 1.00 held", "Ir -8.13 -6.26 3.21 held", "Ir -6.77 -2.35 5.43", "Ir -5.42 -3.13 7.66", "Ir -1.36 -0.78 1.00 held", "Ir 0.00 -1.57 3.21 held", "Ir -8.13 -4.70 5.41", "Ir -6.80 -5.48 7.65", "Ir -6.78 -5.48 1.00 held", "Ir -5.42 -1.57 3.21 held", "Ir -4.07 -2.35 5.44", "Ir -2.71 -3.13 7.66", "Ir -8.13 -3.13 1.00 held", "Ir -6.78 -3.91 3.21 held", "Ir -5.43 -4.69 5.45", "Ir -4.06 -5.48 7.59", "Ir -5.42 -3.13 1.00 held", "Ir -4.07 -3.91 3.21 held", "Ir -2.71 -4.70 5.44", "Ir -1.33 -0.78 7.66", "Ir -4.07 -5.48 1.00 held", "Ir -2.71 -1.57 3.21 held", "Ir -1.37 -2.34 5.45", "Ir 0.02 -3.13 7.59", "O -1.18 -5.35 9.87", "P -1.59 -4.00 10.47", "O -2.76 -3.29 9.79", "O -0.31 -3.04 10.45", "C -2.01 -4.26 12.20", "C -1.33 -5.24 12.94", "C -1.61 -5.39 14.30", "C -2.57 -4.59 14.92", "C -3.25 -3.62 14.17", "C -2.97 -3.45 12.82", "H -0.59 -2.07 10.29", "H -0.60 -5.88 12.46", "H -1.08 -6.16 14.88", "H -2.79 -4.72 15.98", "H -4.01 -2.99 14.65", "H -3.48 -2.68 12.24", "O -5.47 -7.76 9.81", "P -5.84 -6.41 10.47", "O -6.97 -5.65 9.78", "O -4.56 -5.47 10.58", "C -6.34 -6.83 12.14", "C -7.24 -7.88 12.32", "C -7.66 -8.21 13.61", "C -7.18 -7.50 14.71", "C -6.28 -6.45 14.53", "C -5.85 -6.11 13.24", "H -4.78 -4.51 10.36", "H -7.60 -8.46 11.46", "H -8.33 -9.06 13.76", "H -7.51 -7.76 15.72", "H -5.91 -5.88 15.39", "H -5.13 -5.30 13.10"]}, "run_times": ["rev-vdW-DF2 relaxation of a molecule in VASP, with the learned potential PET-MAD-S choosing the steps, 2 runs (17 atoms): 363 to 450 s each on 32 vCPUs (AMD EPYC, Intel Xeon).", "single points of a molecule in VASP, in rev-vdW-DF2, optB88-vdW, BEEF-vdW (17 atoms): 207 s on 32 vCPUs (Intel Xeon).", "single points of a molecule in VASP, in r²SCAN+rVV10 (17 atoms): 248 s on 32 vCPUs (AMD EPYC).", "rev-vdW-DF2 relaxation of a molecule in VASP, with the learned potential PET-MAD-S choosing the steps (2 atoms): 160 s on 8 vCPUs (AMD EPYC).", "single points of a molecule in VASP, in rev-vdW-DF2, optB88-vdW, BEEF-vdW (2 atoms): 206 s on 8 vCPUs (AMD EPYC).", "single points of a molecule in VASP, in r²SCAN+rVV10 (2 atoms): 183 s on 8 vCPUs (AMD EPYC).", "search over packings with the learned potential PET-MAD-S and D3, 24 runs (48 to 64 atoms): 205 to 729 s each on 32 vCPUs (AMD EPYC, Intel Xeon).", "rev-vdW-DF2 relaxation in VASP, with the learned potential PET-MAD-S choosing the steps, 10 runs (56 to 64 atoms): 748 to 2,938 s each on 32 vCPUs (AMD EPYC, Intel Xeon).", "rev-vdW-DF2 relaxation in VASP, with the learned potential PET-MAD-S choosing the steps, 8 runs (24 to 32 atoms): 729 to 1,856 s each on 16 vCPUs (AMD EPYC).", "single points in VASP, in rev-vdW-DF2, optB88-vdW, BEEF-vdW, 5 runs (56 to 64 atoms): 2,034 to 2,621 s each on 32 vCPUs (AMD EPYC, Intel Xeon).", "single points in VASP, in rev-vdW-DF2, optB88-vdW, BEEF-vdW, 5 runs (24 to 32 atoms): 1,682 to 2,884 s each on 16 vCPUs (AMD EPYC).", "single points in VASP, in r²SCAN+rVV10, 6 runs (24 to 64 atoms): 2,886 to 7,535 s each on 32 vCPUs (AMD EPYC).", "single points in VASP, in rev-vdW-DF2, with spin, 3 runs (56 to 64 atoms): 758 to 1,206 s each on 32 vCPUs (AMD EPYC)."]}